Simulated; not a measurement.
{"formula": "La3Cu9In2", "space_group": "Immm", "property": "orbital make-up of the electronic states", "method": {"name": "r²SCAN, with Löwdin's projections of the states", "program": "our DFT code", "known_error": "In our tests on 61 crystals, our DFT code and VASP agreed within 0.05 eV on a centre and 1 point on a share nine times in ten, but another choice of orbitals often changes a share by 10 to 60% of itself, and typically moves a centre by 0.1 eV, or by 0.3 for an early metal's d and 0.7 for a metal's p."}, "notes": ["Our DFT code projects the states on free atoms' orbitals, made orthogonal by Löwdin's method, and our own script averages over energy, so counts and shares are approximate.", "A shell's centre is the mean energy of the middle 80% of its filled states, over all its element's atoms, and its marks are the means around their 10% and 90% points. Its count includes its share of the bonds, so a formally empty shell has one too.", "Energies are from the Fermi level, and states are counted down to −12 eV, or −17 for La 5d, In 5s and In 5p. A shell may have gaps between its marks, so its centre is a mean and needn't be a level. Weight in a distant band can pull a mark far out, and the centre too.", "Densities of states are of both spins, and are converged to about 5%, except beside narrow peaks and in dips. Those at the Fermi level are averaged over about 0.1 eV, so beside a steep edge they take in its tail.", "The rest of the states lies in shells that aren't named, such as most elements' outer s, or in no orbital, as between the atoms. Most metals' empty p shells aren't projected on, so their neighbours' counts and shares take in part of that weight.", "The d shell of La is wide enough to take in part of the neighbours' states, so its weight in the filled states and at the Fermi level can be too high.", "The f shell of La is empty in the free atom, so its count is mixed in from other states, and its weight in the filled states and at the Fermi level depends much on the projection.", "These states are calculated without spin–orbit coupling, which would split In 5p."], "structure": {"cell": {"a": 4.356, "b": 8.742, "c": 13.487}, "sites": [["La", "2a", 0, 0, 0], ["La", "4i", 0, 0, 0.2866], ["Cu", "2d", 0.5, 0, 0.5], ["Cu", "8l", 0, 0.2885, 0.1348], ["Cu", "8l", 0, 0.3528, 0.3331], ["In", "4h", 0, 0.1882, 0.5]], "relaxed_in": "r²SCAN", "starting_structure": "a guess, made by putting other elements into a known structure and scaling its cell"}, "values": {"filled_shells": {"La 5d": {"electrons_per_atom": 2.5, "centre_eV": -2.43, "lower_mark_eV": -5.2, "upper_mark_eV": -0.3}, "La 4f": {"electrons_per_atom": 0.2, "centre_eV": -1.81, "lower_mark_eV": -3.8, "upper_mark_eV": -0.2}, "Cu 3d": {"electrons_per_atom": 9.7, "centre_eV": -3.04, "lower_mark_eV": -3.8, "upper_mark_eV": -2.2}, "In 5s": {"electrons_per_atom": 1.3, "centre_eV": -5.97, "lower_mark_eV": -8.1, "upper_mark_eV": -1.4}, "In 5p": {"electrons_per_atom": 2.5, "centre_eV": -2.98, "lower_mark_eV": -5.9, "upper_mark_eV": -0.4}}, "states_at_the_fermi_level_per_eV_per_atom": 0.55, "mean_states_per_eV_per_atom_in_ranges_from_the_fermi_level": {"−1.5 to 0 eV": 0.45, "−0.3 to 0 eV": 0.51, "0 to 0.3 eV": 0.51, "0 to 1.5 eV": 0.55}, "shares_at_the_fermi_level_percent": {"La 5d": 37, "In 5p": 19, "Cu 3d": 11, "La 4f": 4, "In 5s": 1, "the rest": 27}, "states_at_the_fermi_level_per_eV_per_atom_of_its_element": {"La 5d": 0.95, "La 4f": 0.11, "Cu 3d": 0.095, "In 5s": 0.051, "In 5p": 0.72}}, "ground_state": {"method": "r²SCAN", "program": "our DFT code", "energy_above_hull_meV_per_atom": 71, "magnetic_order": "none"}, "notes_on_the_results": {"notes": ["Within 1.5 eV of the Fermi level the density of states, per eV and atom and averaged over about 0.1 eV, is highest (0.66) at +1.20 eV. Within 1.5 eV of the Fermi level it is lowest (0.36) at −0.95 eV."]}, "run_times": {"this_property": ["Our DFT code, r²SCAN single point with density of states (14 atoms, 9×9×9 k-mesh, 17×17×17 k-mesh for the density of states): 4.0 min on 16 vCPUs (Intel Xeon)."]}}